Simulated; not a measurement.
{"property": "local vibrational modes of a defect", "host": "bixbyite Y₂O₃", "formula": "Y2O3", "defect": "Si on a site of Y paired with an interstitial H", "symbol": "Si_Y–H_i", "charge": "0", "space_group_of_the_host": "Ia-3", "series": ["Local modes of an interstitial H paired with another defect, in bixbyite Y₂O₃", "Local modes of Si_Y–H_i in bixbyite Y₂O₃, by charge", "Local modes of Si_Y–H_i(0) across hosts"], "method": "Every value is calculated by DFT, and not measured, in the plane-wave PAW program VASP 6.6.1, and is in the meta-GGA r²SCAN unless it's under another method's name. The cell has 80 sites, on the lattice of r²SCAN in our DFT code, with one mean-value k-point, a cutoff of 500 eV and the PAW files H_GW, O_GW_new, Si and Y_sv. Each run began with a rough one in PBEsol. The form and spin that it starts from were the lowest at this charge in HSE06, in a search of many sites, shapes and spins in our DFT code, on an earlier build, in which this charge is stable for some Fermi levels. That leaves out states whose carrier spreads into the host's bands. Such a search misses a lower form in about 4% of cases. r²SCAN relaxed that start, and moved each light atom (H#2 and Si#1) by ±0.02 Å along three axes. The other force constants began as the perfect supercell's in r²SCAN, with guessed springs for new bonds. Those that a local mode needs were then calculated, by further moves along it, until at least 95% of it lay along calculated moves. That analysis is by our own code. To compare methods, the screened hybrid HSE06 and the GGAs PBEsol and RPBE were each set to relax the defect in that cell, and to move it there along the highest of those modes, up to three (only the highest of a degenerate set), allowing for a small change in their shape. All keep that one lattice. Each method's own would change its values. A stretch's anharmonic levels solve Schrödinger's equation on r²SCAN's curve along that mode alone. That leaves out its coupling to bends, rotation and the neighbours' own motion, which matters most for H between two atoms or in a strong hydrogen bond. There is no dispersion term, spin–orbit coupling, temperature or zero-point expansion of the lattice.", "lab_check": "For modes of H, r²SCAN passed a check against 43 measured lines, mostly stretches, in Si, Ge, III–V and II–VI compounds and oxides. Taking the anharmonic fundamental where one is given, it was 3.3% off on average and 12% at worst, and its changes between defects in one host were 15% off, with the right sign in all 61 that were over 3%. Ten of those stretches have only a harmonic value, which was 5% too high on average. With the same anharmonic shifts, HSE06 was about 4% off (mostly too high), PBEsol 6% (mostly too low) and RPBE 3%. For modes of heavier atoms, r²SCAN passed a check against 45 measured lines in semiconductors, with none in an oxide. It found no mode for one. Its harmonic values of the rest were 2.0% off on average and 9% at worst, and its changes between defects in one host were 8% off, with the right sign in 269 of the 270 that were over 3%. HSE06 was about 2% off, and PBEsol and RPBE 3 to 4% too low. Over both H and heavier atoms, 45 isotope shifts were 4.6% off. Most of the measured lines were read in abstracts, reviews and tables, and no mode in a gap of the host's bands was among them.", "known_error": "In 95 defects in oxides, nitrides and other crystals with wide gaps, a cell of about twice this size changed local modes by 0.5% on average and 2.6% at most, but for one that relaxed otherwise. A 2×2×2 k-mesh changed those of about 120 defects by 0.2% on average and 3% at most. Harder PAW files at 950 eV changed 115 defects' modes by 0.5% on average and 7% at most. Moving every atom changed three defects' by at most 0.2%. A mode near a band's edge can count as local in one cell and not in another, and one can be missed if it's weakly localised, above all in a gap, or if it lies mostly on a displaced neighbour. Under 1,000 cm⁻¹ HSE06's values, which come from its forces, are now and then rough. ", "definitions": "A local mode here lies outside the perfect crystal's phonon bands (over 1% above their top, or in a gap and 2.5% clear of them), and has at least 30% of its kinetic energy on the light atoms and their neighbours. The defect's other atoms may have modes of their own, which are given apart, and only where they were calculated and lie over 2% above the bands. The point group is that of the atoms within about 3 Å of the defect, to 0.05 Å. Modes that it makes degenerate are given as one, at their mean, since the cell's shape and its k-points can split them, and can lower the point group too. Wavenumbers are harmonic unless they're called anharmonic, and are for each element's commonest isotope. Whether a mode shows in infrared absorption or Raman scattering isn't calculated. A light atom's force constants and own wavenumbers are with every other atom held, along its three principal axes, and aren't lines of a spectrum. Its quartiles are those of the wavenumbers among which its kinetic energy along that axis is shared once all atoms move. Inside the host's bands these are rough, since they rest mostly on the perfect crystal's force constants, and are no sharp lines. A small v is a vacancy.", "notes": ["In the search r²SCAN preferred a somewhat different structure, so in r²SCAN this one may be metastable."], "structure_in_r²SCAN": {"shape": "One Si lies 0.49 Å from a 6-fold site of Y, with 1 H at 1.45 Å and 3 O at 1.68 Å. One H lies between the sites, with 1 Si at 1.45 Å and 6 O at 2.46 to 2.54 Å. Those two atoms are 1.45 Å apart.", "point_group": "C3", "atoms_Å": {"Si#1": "0.000 0.000 0.000", "H#2": "-0.838 -0.838 0.839", "O#3": "-0.988 0.989 -0.926", "O#4": "0.926 -0.988 -0.989", "O#5": "0.989 0.927 0.988"}, "largest_force_left_eV/Å": 0.003}, "electrons_in_r²SCAN": {"net_spin_μB": 0, "least_gap_within_one_spin_at_the_k_point_eV": 4.44, "energies_of_other_net_spins_above_it_unrelaxed_eV": {"2 μB": 4.61}}, "top_of_the_host's_phonon_bands_in_r²SCAN": "619 cm⁻¹, from the force constants of a perfect cell of 160 sites. Those lack the long-range field of the longest longitudinal optical waves, which may lie higher, or in a gap. Without that field a gap among the optical bands can also close, and a mode in it then isn't listed.", "local_modes": [{"r²SCAN_wavenumber_cm⁻¹": 2342, "degeneracy": 1, "lies": "278% above the host's phonon bands", "motion": "It mainly stretches Si#1–H#2.", "shares_of_its_kinetic_energy": {"H#2": 0.97, "Si#1": 0.03}, "moves_for_a_longest_of_1": {"H#2": "-0.58 -0.58 0.58"}, "changes_of_bonds_with_those_moves": {"Si#1–H#2": 1.03}, "direction_of_H#2's_move": "0° from a ⟨111⟩ direction", "isotopes_in_r²SCAN": [{"change": "D in place of H at H#2", "wavenumber_cm⁻¹": 1685, "shift_cm⁻¹": -657.2, "ratio_of_H's_to_D's": 1.39}, {"change": "³⁰Si in place of ²⁸Si at Si#1", "wavenumber_cm⁻¹": 2339, "shift_cm⁻¹": -2.5}], "anharmonic_in_r²SCAN": {"fundamental_cm⁻¹": 2261, "change_from_the_harmonic_%": -3.5, "first_overtone_cm⁻¹": 4440, "fundamental_with_D_cm⁻¹": 1643, "ratio_of_H's_to_D's": 1.376, "change_in_Si#1–H#2_in_Å_and_energy_in_eV": ["-0.310 1.566", "-0.155 0.302", "0.000 0.000", "0.155 0.186", "0.310 0.594", "0.464 1.080"]}, "by_method_cm⁻¹": {"r²SCAN": 2342, "HSE06": 2349, "PBEsol": 2248, "RPBE": 2297}, "methods'_range_as_%_of_their_mean": 4.4}, {"r²SCAN_wavenumber_cm⁻¹": 920, "degeneracy": 2, "split_in_this_cell_into_cm⁻¹": [922, 918], "lies": "49% above the host's phonon bands", "motion": "H#2 moves across its bond to Si#1: a bend, or wag.", "shares_of_its_kinetic_energy": {"H#2": 0.93, "O#5": 0.02}, "isotopes_in_r²SCAN": [{"change": "D in place of H at H#2", "wavenumber_cm⁻¹": 675, "shift_cm⁻¹": -244.8, "ratio_of_H's_to_D's": 1.363}], "by_method_cm⁻¹": {"r²SCAN": 922, "HSE06": 915, "PBEsol": 844, "RPBE": 891}, "methods'_range_as_%_of_their_mean": 8.7}, {"r²SCAN_wavenumber_cm⁻¹": 797, "degeneracy": 2, "split_in_this_cell_into_cm⁻¹": [797, 796], "lies": "29% above the host's phonon bands", "shares_of_its_kinetic_energy": {"Si#1": 0.44, "O#4": 0.17, "O#3": 0.16, "O#5": 0.16}, "isotopes_in_r²SCAN": [{"change": "³⁰Si in place of ²⁸Si at Si#1", "wavenumber_cm⁻¹": 785, "shift_cm⁻¹": -11.6}], "by_method_cm⁻¹": {"r²SCAN": 797, "HSE06": 803, "PBEsol": 764, "RPBE": 765}, "methods'_range_as_%_of_their_mean": 5.0}, {"r²SCAN_wavenumber_cm⁻¹": 767, "degeneracy": 1, "lies": "24% above the host's phonon bands", "shares_of_its_kinetic_energy": {"O#5": 0.28, "O#3": 0.28, "O#4": 0.27, "Si#1": 0.15}, "moves_for_a_longest_of_1": {"Si#1": "-0.32 -0.33 0.31", "H#2": "-0.26 -0.25 0.29", "O#3": "-0.47 0.62 -0.62", "O#4": "0.61 -0.46 -0.61", "O#5": "0.62 0.62 0.48"}, "changes_of_bonds_with_those_moves": {"Si#1–O#4": 1.13, "Si#1–O#3": 1.17, "Si#1–O#5": 1.18}, "isotopes_in_r²SCAN": [{"change": "³⁰Si in place of ²⁸Si at Si#1", "wavenumber_cm⁻¹": 763, "shift_cm⁻¹": -3.8}]}], "light_atoms_in_r²SCAN": [{"atom": "H#2", "neighbours_Å": {"Si#1": 1.451}, "principal_axes": [{"axis": "-0.58 -0.58 0.58", "force_constant_eV/Å²": 19.7, "own_wavenumber_cm⁻¹": 2304, "quartiles_cm⁻¹": [2340, 2340, 2340]}, {"axis": "-0.71 0.70 0.00", "force_constant_eV/Å²": 2.98, "own_wavenumber_cm⁻¹": 896, "quartiles_cm⁻¹": [920, 920, 920]}, {"axis": "0.40 0.41 0.82", "force_constant_eV/Å²": 2.94, "own_wavenumber_cm⁻¹": 891, "quartiles_cm⁻¹": [920, 920, 920]}], "harmonic_zero_point_energy_saved_by_D_meV": 73}, {"atom": "Si#1", "neighbours_Å": {"H#2": 1.451, "O#4": 1.677, "O#3": 1.677, "O#5": 1.677}, "principal_axes": [{"axis": "-0.58 -0.57 0.58", "force_constant_eV/Å²": 37.6, "own_wavenumber_cm⁻¹": 605, "quartiles_cm⁻¹": [220, 380, 540]}, {"axis": "0.06 0.68 0.73", "force_constant_eV/Å²": 34.6, "own_wavenumber_cm⁻¹": 580, "quartiles_cm⁻¹": [240, 440, 800]}, {"axis": "-0.82 0.46 -0.36", "force_constant_eV/Å²": 34.5, "own_wavenumber_cm⁻¹": 579, "quartiles_cm⁻¹": [240, 440, 800]}]}], "bonds_by_method_Å": {"Si#1–H#2": {"r²SCAN": 1.451, "HSE06": 1.452, "PBEsol": 1.471, "RPBE": 1.457}}, "host_crystal": {"primitive_cell_Å": ["5.3045 5.3045 5.3045", "5.3045 -5.3045 -5.3045", "-5.3045 5.3045 -5.3045"], "supercell_matrices": {"80 sites": [[1, 0, 1], [0, 1, 1], [-1, -1, 0]]}}, "run_times": ["r²SCAN relaxation, force constants and local modes, in VASP, in the small cell (81 atoms): 5,944 s on 16 vCPUs (Intel Xeon).", "HSE06 relaxation and displacements, in VASP, in the small cell (81 atoms): 3,737 s on 32 vCPUs (AMD EPYC).", "PBEsol relaxation and displacements, in VASP, in the small cell (81 atoms): 1,070 s on 16 vCPUs (AMD EPYC).", "RPBE relaxation and displacements, in VASP, in the small cell (81 atoms): 960 s on 16 vCPUs (AMD EPYC).", "r²SCAN single point at another spin, in VASP, in the small cell (81 atoms): 439 s on 16 vCPUs (AMD EPYC)."]}